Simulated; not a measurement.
{"formula": "CaB4Se7", "space_group": "Pmn2_1", "property": "Bader charges", "method": {"name": "r²SCAN, with Bader's analysis of the density", "program": "our DFT code", "known_error": "In our tests on over 100 crystals, our DFT code's and VASP's mean charges of an element differed by 0.01 e in the median, and by about 0.3 e at most, in perchlorates, where our DFT code's match a calculation with all the electrons."}, "notes": ["Sites are numbered by element in the order of the structure's list, and are given only where an element's atoms differ by 0.05 e or more.", "A Bader charge is not an oxidation state: in a salt it's usually smaller, and in an alloy it also counts how the atoms share the space.", "Our own script averages the atoms' charges, and gives any maximum of the density on a bond between two like atoms of a non-metal or metalloid to those atoms.", "The remaining notes are on the crystal's structure and ground state.", "The gap in r²SCAN is typically 20 to 30% too narrow, by our tests."], "caution": "The crystal's structure or ground state is in some doubt; see the notes after the results.", "values": {"mean_charges_e": {"Ca": 1.55, "B": 0.79, "Se": -0.68}, "charges_of_unlike_sites_e": {"Se1": -0.7, "Se2": -0.72, "Se3": -0.72, "Se4": -0.58}, "mean_basin_volumes_Å3": {"Ca": 16.0, "B": 6.9, "Se": 26.8}}, "structure": {"cell": {"a": 14.023, "b": 5.832, "c": 5.645}, "sites": [["Ca", "2a", 0, 0.1398, 0], ["B", "4b", 0.1236, 0.6678, 0.314], ["B", "4b", 0.2481, 0.1718, 0.3305], ["Se", "2a", 0, 0.8234, 0.4359], ["Se", "4b", 0.1235, 0.7125, -0.0484], ["Se", "4b", 0.1229, 0.3299, 0.414], ["Se", "4b", 0.2434, 0.8333, 0.4508]], "relaxed_in": "r²SCAN", "starting_structure": "a guess, made by putting other elements into a known structure and scaling its cell"}, "ground_state": {"method": "r²SCAN", "program": "our DFT code", "energy_above_hull_meV_per_atom": 83, "magnetic_order": "none"}, "notes_on_the_results": {"notes": ["The remaining notes are on the crystal's structure and ground state.", "The crystal's relaxation moved far from the starting structure."]}, "run_times": {"this_property": ["Our DFT code, r²SCAN single point with Bader charges (24 atoms, 80 k-points): 85 s on 4 vCPUs (AMD EPYC)."]}}